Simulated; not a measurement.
{"material": "Pca2₁ ZrO₂(100) on Cmc2₁ Si₂N₂O(110)", "family": "junctions of semiconductors and insulators", "design": {"substrate": "Si2N2O", "film": "ZrO2 Pca2_1", "fit": 1}, "method": "One abrupt interface between two stoichiometric slabs in vacuum, at 0 K, with the film strained to the substrate. Indices are on the axes of each space group's standard setting. Each crystal was relaxed beforehand in r²SCAN+rVV10 in VASP. The learned potential PET-MAD ranked its faces and endings, and with D3 chose the arrangement, and but for magnetic metals and some other magnets set the film's thinning and inner displacements and each slab's far face, which DFT holds as they are. r²SCAN+rVV10 in our DFT code (PAW, 480 eV, dipole correction) relaxed up to 6 Å on each side of the interface, and the same atoms of each slab alone, for up to three pairs of endings. The values are those of the pair with the highest work of separation less the cost of its two cuts, which is the potential's less what the bare slabs gain in DFT. Band edges are those of the unstrained bulk crystals in HSE06, plus any spin–orbit shift from r²SCAN in VASP, lined up by the atoms' potentials in each slab's middle, and followed to the interface along any field there.", "check_against_measurements": {"summary": "The valence offsets were compared with published measurements on 103 pairs, whatever face was measured, and the conduction offsets on 40, many of them derived from measured gaps. They were 0.91 and 0.93 eV off (root mean square). Half of the valence offsets were within 0.38 eV, but 19 missed by over 1 eV, and the worst by 3.9 eV. Sorted afterwards, those with a face that is said to be made neutral by a partly filled plane, or with a warning of a field, did no better than predicting no change, and those with a gap of over 6 eV were about 1.2 eV off. The work and the dipole are unchecked. About a fifth of the library was added after this comparison: most of its magnets, ordered alloys and semimetals, every crystal of over 24 atoms, and those with Pr, Nd or a noble gas.", "properties": {"valence offset": {"bar": "missed, with a mean error in a change of 0.92 eV, against a bar of 0.35 and 1.76 for predicting no change", "least_change_taken_as_resolved": "0.95 eV"}, "conduction offset": {"bar": "missed, with a mean error in a change of 0.70 eV, against a bar of 0.35 and 1.42 for predicting no change", "least_change_taken_as_resolved": "0.95 eV"}}}, "warnings": ["Nothing tests how far the two crystals would react in time, or whether this interface could be grown. Other faces, endings or oxygen contents can give very different values."], "caution": "Some of these results are doubtful; see the notes after them.", "substrate": {"formula": "Si2N2O", "space_group": "Cmc2_1", "lattice_lengths_A": [8.874, 5.489, 4.849], "face": "(110)", "cells_in_the_ending": 1, "outer_planes_before_relaxing": "SiN, O at 0.6 Å, N at 1.2 Å, Si₂ at 1.6 Å", "on_the_relaxed_bare_face": "each element's outermost atom lies at a depth of 0.0 Å for N, 0.4 Å for Si and 0.5 Å for O", "hse06_gap_eV": 6.65, "r2scan_rvv10_gap_without_spin_orbit_coupling_eV": 5.54, "spin_orbit_coupling_included": false, "bare_ionisation_energy_eV": 7.83, "bare_electron_affinity_eV": 1.18}, "film": {"formula": "ZrO2", "space_group": "Pca2_1", "lattice_lengths_A": [5.272, 5.064, 5.085], "face": "(100)", "cells_in_the_ending": 1, "outer_planes_before_relaxing": "O, O at 0.5 Å, Zr at 1.1 Å, Zr at 1.4 Å (the cut goes through a plane of O₂, and leaves it partly filled, with O)", "on_the_relaxed_bare_face": "each element's outermost atom lies at a depth of 0.0 Å for O and 0.9 Å for Zr", "note": "The lattice lengths are the unstrained crystal's, and the bare levels the strained film's.", "hse06_gap_eV": 5.5, "r2scan_rvv10_gap_without_spin_orbit_coupling_eV": 4.39, "spin_orbit_coupling_included": true, "bare_ionisation_energy_eV": 8.53, "bare_electron_affinity_eV": 3.03}, "fit": "1 cell of ZrO₂(100) on 1 of Si₂N₂O(110), with [010] along [001], in 25.3 Å² and 82 atoms; the film is strained by +2.6% and −4.2% in the plane and +1.3% along its normal", "values": {"valence_offset_eV": -1.34, "conduction_offset_eV": -2.49, "work_of_separation_J_per_m2": 2.73, "shortest_distance_across_A": 1.66, "interface_dipole_eV": -0.63, "alignment": "staggered (type II), with the lower conduction edge in ZrO₂ and the higher valence edge in Si₂N₂O"}, "standard_errors": {}, "definitions": {"valence_offset_eV": "The film's valence edge less the substrate's.", "conduction_offset_eV": "The film's conduction edge less the substrate's.", "work_of_separation_J_per_m2": "The energy to part the interface into two relaxed slabs, with the film still strained.", "shortest_distance_across_A": "The shortest distance between an atom of the substrate and one of the film.", "interface_dipole_eV": "How far joining raises the film's levels against the substrate's, from where a common vacuum level puts them."}, "search": ["the learned potential PET-MAD, with D3's dispersion, relaxed 32 placings, and has a work of separation of 2.79 J/m² for this one", "Si₂N₂O ends, before relaxing and in one cell of its face, in SiN, O at 0.6 Å, N at 1.2 Å, Si₂ at 1.6 Å", "ZrO₂ ends, before relaxing and in one cell of its face, in O, O at 0.5 Å, Zr at 1.1 Å, Zr at 1.4 Å (the cut goes through a plane of O₂, and leaves it partly filled, with O)"], "other_endings": [], "bonding": "shortest distance across 1.66 Å (O–Si, the film's atom first); contacts within 1.17 times their covalent radii and 0.7 Å of both atoms' shortest: O–Si 4.0 per nm² at 1.66 Å, Zr–N 4.0 per nm² at 2.19 Å", "structure": {"cell_A": [[4.849, 0.0, 0.0], [0.0, 5.217, 0.0], [0.0, 0.0, 50.4]], "symbols": "N Si O N Si Si N O Si N N Si O N Si Si N O Si N N Si O N Si Si N O Si N N Si O N Si Si N O Si N O O Zr Zr O O O O Zr Zr O O O O Zr Zr O O O O Zr Zr O O O O Zr Zr O O O O Zr Zr O O O O Zr Zr O O", "substrate_atoms": 40, "positions_from_the_learned_potential_A": [[0.73, 2.26, 6.93], [2.23, 2.62, 7.34], [2.81, 4.1, 7.45], [3.18, 1.46, 8.08], [0.03, 1.68, 8.33], [2.43, 0.01, 8.61], [0.75, 0.19, 8.89], [0.22, 2.77, 9.56], [4.85, 4.31, 10.01], [3.17, 4.71, 10.07], [0.75, 4.51, 11.55], [2.42, 4.88, 11.61], [2.68, 1.17, 12.14], [3.17, 3.77, 12.7], [4.85, 4.01, 13.02], [2.42, 2.33, 13.26], [0.75, 2.56, 13.57], [0.25, 5.16, 14.13], [4.85, 1.45, 14.67], [3.17, 1.84, 14.74], [0.75, 1.61, 16.21], [2.42, 1.99, 16.28], [2.68, 3.5, 16.81], [3.17, 0.89, 17.37], [4.85, 1.12, 17.69], [2.42, 4.66, 17.93], [0.75, 4.89, 18.24], [0.25, 2.27, 18.8], [4.85, 3.78, 19.34], [3.18, 4.17, 19.4], [0.76, 3.92, 20.87], [2.43, 4.29, 20.96], [2.71, 0.56, 21.53], [3.18, 3.16, 22.0], [0.0, 3.36, 22.32], [2.45, 1.74, 22.65], [0.76, 1.92, 22.86], [0.28, 4.5, 23.47], [4.8, 0.8, 23.89], [3.22, 1.33, 24.1], [2.45, 0.95, 43.47], [0.05, 3.38, 43.28], [1.32, 4.82, 42.54], [3.65, 2.14, 42.32], [4.69, 0.53, 41.65], [2.37, 3.52, 41.38], [2.36, 0.9, 40.85], [4.66, 3.05, 40.49], [3.62, 4.79, 39.9], [1.35, 2.16, 39.56], [0.37, 0.34, 39.0], [2.66, 3.5, 38.56], [2.67, 0.89, 38.24], [0.4, 2.88, 37.75], [1.36, 4.79, 37.23], [3.58, 2.18, 36.87], [4.54, 0.28, 36.35], [2.26, 3.5, 35.81], [2.26, 0.89, 35.62], [4.54, 2.89, 35.08], [3.58, 4.79, 34.56], [1.36, 2.19, 34.2], [0.4, 0.28, 33.68], [2.68, 3.5, 33.14], [2.68, 0.89, 32.95], [0.4, 2.88, 32.41], [1.36, 4.79, 31.89], [3.58, 2.18, 31.53], [4.54, 0.28, 31.01], [2.28, 3.5, 30.51], [2.28, 0.9, 30.22], [4.57, 2.93, 29.74], [3.6, 4.78, 29.23], [1.32, 2.16, 28.86], [0.35, 0.36, 28.3], [2.6, 3.49, 27.92], [2.68, 0.9, 27.44], [0.28, 3.05, 27.02], [1.4, 4.68, 26.56], [3.53, 2.23, 26.11], [0.43, 0.92, 25.46], [2.66, 3.8, 25.35]], "relaxed_positions_A": [[0.73, 2.26, 6.93], [2.23, 2.62, 7.34], [2.81, 4.1, 7.45], [3.18, 1.46, 8.08], [0.03, 1.68, 8.33], [2.43, 0.01, 8.61], [0.75, 0.19, 8.89], [0.22, 2.77, 9.56], [4.85, 4.31, 10.01], [3.17, 4.71, 10.07], [0.75, 4.51, 11.55], [2.42, 4.88, 11.61], [2.68, 1.17, 12.14], [3.17, 3.77, 12.7], [4.85, 4.01, 13.02], [2.42, 2.33, 13.26], [0.75, 2.56, 13.57], [0.25, 5.16, 14.13], [4.85, 1.45, 14.67], [3.17, 1.84, 14.74], [0.75, 1.61, 16.21], [2.42, 1.99, 16.28], [2.68, 3.5, 16.81], [3.17, 0.89, 17.37], [4.85, 1.12, 17.69], [2.42, 4.66, 17.93], [0.75, 4.89, 18.24], [0.25, 2.27, 18.8], [4.85, 3.78, 19.34], [3.17, 4.17, 19.4], [0.75, 3.92, 20.88], [2.43, 4.29, 20.96], [2.71, 0.56, 21.54], [3.18, 3.16, 22.02], [-0.0, 3.36, 22.32], [2.44, 1.73, 22.65], [0.75, 1.91, 22.86], [0.28, 4.48, 23.5], [4.79, 0.8, 23.88], [3.21, 1.33, 24.11], [2.45, 0.96, 43.46], [0.05, 3.39, 43.27], [1.32, 4.83, 42.53], [3.65, 2.15, 42.31], [4.69, 0.54, 41.64], [2.37, 3.53, 41.37], [2.36, 0.91, 40.83], [4.67, 3.06, 40.48], [3.62, 4.8, 39.89], [1.35, 2.17, 39.55], [0.38, 0.35, 38.99], [2.67, 3.51, 38.54], [2.67, 0.9, 38.23], [0.4, 2.9, 37.74], [1.36, 4.8, 37.22], [3.58, 2.2, 36.86], [4.55, 0.29, 36.34], [2.26, 3.52, 35.8], [2.26, 0.91, 35.61], [4.54, 2.9, 35.07], [3.59, 4.81, 34.55], [1.36, 2.2, 34.19], [0.4, 0.29, 33.67], [2.69, 3.51, 33.13], [2.68, 0.9, 32.94], [0.4, 2.9, 32.4], [1.36, 4.8, 31.88], [3.58, 2.2, 31.52], [4.55, 0.29, 31.0], [2.27, 3.51, 30.51], [2.27, 0.91, 30.21], [4.57, 2.93, 29.73], [3.6, 4.79, 29.2], [1.31, 2.16, 28.84], [0.35, 0.36, 28.29], [2.6, 3.49, 27.92], [2.68, 0.9, 27.44], [0.29, 3.05, 27.01], [1.41, 4.68, 26.53], [3.54, 2.22, 26.09], [0.42, 0.92, 25.46], [2.68, 3.81, 25.34]], "largest_force_eV_per_A": 0.06}, "notes_on_the_results": {"warnings": ["ZrO₂'s bare levels, and so the dipole, are those of its partly filled plane, and may be far from a real surface's. So may the line-up, where the crystals hardly bond."]}, "run_times": ["structure search with the learned potential PET-MAD and D3 (82 atoms): 190 s on 16 vCPUs (Intel Xeon).", "r²SCAN+rVV10 potentials and edges of a bulk crystal in our DFT code, 2 runs (10 to 12 atoms): 8 to 12 s each on 16 vCPUs (AMD EPYC, Intel Xeon).", "HSE06 band edges of a bulk crystal in our DFT code, 2 runs (10 to 12 atoms): 7 to 8 s each on 16 vCPUs (AMD EPYC).", "r²SCAN+rVV10 relaxation of a slab in our DFT code, 3 runs (40 to 82 atoms): 38 to 218 s each on 16 vCPUs (AMD EPYC).", "r²SCAN+rVV10 single point of a slab in our DFT code, 3 runs (40 to 82 atoms): 12 to 102 s each on 16 vCPUs (AMD EPYC)."]}